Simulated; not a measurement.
{"series": "Diffusion of Mn in place of Rh, with one Rh vacancy, along grain boundaries of RhAl (CsCl type)", "what_changes": "the boundary", "about": "These values are gathered from the members' own records, and the series may have further members that aren't given here. A pair of members is compared in the methods that have both. The methods disagree on it if two put it in opposite orders, each by more than any stated margin, and it's otherwise too close to tell if one is within that margin. Signs are counted likewise. A percentage is null where the mean size is within the margin. Agreement between methods doesn't show that they're right.", "quantities": [{"quantity": "migration barrier in the easiest direction, in eV", "methods_and_checks": ["r²SCAN forms and saddles in the DFT code, from a learned potential's search, with the other methods as single points on those structures, scaled to their own lattices. They're at 0 K, with one defect in a small periodic cell. Each migration barrier counts from the lowest state in its own cell, so a boundary that binds the mover can have a higher one than the crystal and still carry more. A migration barrier leaves out the cost of forming the defect. Antisites weren't sought beside a guest, while one of the host's own defects stands for any small group that was found with that atom less or more. Too few measurements could be compared to pass or fail our migration barriers in conducting compounds. The mean error of r²SCAN was 1.56 eV for 3 loosely measured activation energies of guests in films of TiN (205% of their size, with all of ours too high). Such measurements disagree widely, and a film may have open gaps between its grains."], "members": [{"member": "Σ3 (112)[1-10] symmetric tilt boundary", "note": "For Mn in place of Rh, with one Rh vacancy, at the boundary: in this narrow cell it can travel through its periodic image, by a closed row of displaced atoms or by leaving a part of itself behind, which is no lone defect's route. Such forms, and the hops whose proposed paths do so, were set aside. For Mn in place of Rh, with one Rh vacancy, at the boundary: its route along [1-10] passes a form with an atom on another element's site, and such routes weren't sought systematically.", "r²SCAN": 3.25, "PBEsol": 3.04, "RPBE": 2.78}, {"member": "Σ5 (310)[001] symmetric tilt boundary", "r²SCAN": 1.84, "PBEsol": 1.79, "RPBE": 1.58}, {"member": "Σ3 (111)[1-10] symmetric tilt boundary", "note": "For Mn in place of Rh, with one Rh vacancy, at the boundary: its route along [1-10] passes a form with an atom on another element's site, and such routes weren't sought systematically.", "r²SCAN": 2.23, "PBEsol": 2.16, "RPBE": 1.89}], "agreement": {"margin": 0.05, "PBEsol against r²SCAN": {"on_each_member's_sign": {"agree": 3, "disagree": 0}, "on_each_pair's_order": {"agree": 3, "disagree": 0}, "mean_difference": -0.11, "mean_absolute_difference_as_percent_of_the_mean_size": 4.5, "mean_absolute_difference_in_changes_between_members_as_percent_of_their_mean_size": 11.3}, "RPBE against r²SCAN": {"on_each_member's_sign": {"agree": 3, "disagree": 0}, "on_each_pair's_order": {"agree": 3, "disagree": 0}, "mean_difference": -0.357, "mean_absolute_difference_as_percent_of_the_mean_size": 14.6, "mean_absolute_difference_in_changes_between_members_as_percent_of_their_mean_size": 14.9}}}, {"quantity": "segregation energy of the lowest state, in eV (negative where it's bound)", "methods_and_checks": ["r²SCAN forms and saddles in the DFT code, from a learned potential's search, with the other methods as single points on those structures, scaled to their own lattices. They're at 0 K, with one defect in a small periodic cell. Each migration barrier counts from the lowest state in its own cell, so a boundary that binds the mover can have a higher one than the crystal and still carry more. A migration barrier leaves out the cost of forming the defect. Antisites weren't sought beside a guest, while one of the host's own defects stands for any small group that was found with that atom less or more. Too few measurements could be compared to pass or fail our migration barriers in conducting compounds. The mean error of r²SCAN was 1.56 eV for 3 loosely measured activation energies of guests in films of TiN (205% of their size, with all of ours too high). Such measurements disagree widely, and a film may have open gaps between its grains. The perfect crystal's energy, from which a segregation energy counts, is corrected to a cell of 432 sites, by r²SCAN's change there, in every method. "], "members": [{"member": "Σ3 (112)[1-10] symmetric tilt boundary", "note": "For Mn in place of Rh, with one Rh vacancy, at the boundary: in this narrow cell it can travel through its periodic image, by a closed row of displaced atoms or by leaving a part of itself behind, which is no lone defect's route. Such forms, and the hops whose proposed paths do so, were set aside. For Mn in place of Rh, with one Rh vacancy, at the boundary: its route along [1-10] passes a form with an atom on another element's site, and such routes weren't sought systematically.", "r²SCAN": -0.7, "PBEsol": 0.24, "RPBE": -0.09}, {"member": "Σ5 (310)[001] symmetric tilt boundary", "r²SCAN": -1.11, "PBEsol": -0.16, "RPBE": -0.47}, {"member": "Σ3 (111)[1-10] symmetric tilt boundary", "note": "For Mn in place of Rh, with one Rh vacancy, at the boundary: its route along [1-10] passes a form with an atom on another element's site, and such routes weren't sought systematically.", "r²SCAN": -0.92, "PBEsol": 0.0, "RPBE": -0.26}], "agreement": {"margin": 0.05, "PBEsol against r²SCAN": {"on_each_member's_sign": {"agree": 1, "disagree": 1, "too_close_to_tell": 1}, "on_each_pair's_order": {"agree": 3, "disagree": 0}, "mean_difference": 0.937, "mean_absolute_difference_as_percent_of_the_mean_size": 102.9, "mean_absolute_difference_in_changes_between_members_as_percent_of_their_mean_size": 7.3}, "RPBE against r²SCAN": {"on_each_member's_sign": {"agree": 3, "disagree": 0}, "on_each_pair's_order": {"agree": 3, "disagree": 0}, "mean_difference": 0.637, "mean_absolute_difference_as_percent_of_the_mean_size": 70.0, "mean_absolute_difference_in_changes_between_members_as_percent_of_their_mean_size": 12.2}}}, {"quantity": "migration barrier in the easiest direction less the perfect crystal's, in eV", "methods_and_checks": ["r²SCAN forms and saddles in the DFT code, from a learned potential's search, with the other methods as single points on those structures, scaled to their own lattices. They're at 0 K, with one defect in a small periodic cell. Each migration barrier counts from the lowest state in its own cell, so a boundary that binds the mover can have a higher one than the crystal and still carry more. A migration barrier leaves out the cost of forming the defect. Antisites weren't sought beside a guest, while one of the host's own defects stands for any small group that was found with that atom less or more. Too few measurements could be compared to pass or fail our migration barriers in conducting compounds. The mean error of r²SCAN was 1.56 eV for 3 loosely measured activation energies of guests in films of TiN (205% of their size, with all of ours too high). Such measurements disagree widely, and a film may have open gaps between its grains."], "members": [{"member": "Σ3 (112)[1-10] symmetric tilt boundary", "note": "For Mn in place of Rh, with one Rh vacancy, at the boundary: in this narrow cell it can travel through its periodic image, by a closed row of displaced atoms or by leaving a part of itself behind, which is no lone defect's route. Such forms, and the hops whose proposed paths do so, were set aside. For Mn in place of Rh, with one Rh vacancy, at the boundary: its route along [1-10] passes a form with an atom on another element's site, and such routes weren't sought systematically.", "r²SCAN": -0.43, "PBEsol": -0.54, "RPBE": -0.44}, {"member": "Σ5 (310)[001] symmetric tilt boundary", "r²SCAN": -1.84, "PBEsol": -1.79, "RPBE": -1.64}, {"member": "Σ3 (111)[1-10] symmetric tilt boundary", "note": "For Mn in place of Rh, with one Rh vacancy, at the boundary: its route along [1-10] passes a form with an atom on another element's site, and such routes weren't sought systematically.", "r²SCAN": -1.45, "PBEsol": -1.42, "RPBE": -1.32}], "agreement": {"margin": 0.05, "PBEsol against r²SCAN": {"on_each_member's_sign": {"agree": 3, "disagree": 0}, "on_each_pair's_order": {"agree": 3, "disagree": 0}, "mean_difference": -0.01, "mean_absolute_difference_as_percent_of_the_mean_size": 5.1, "mean_absolute_difference_in_changes_between_members_as_percent_of_their_mean_size": 11.3}, "RPBE against r²SCAN": {"on_each_member's_sign": {"agree": 3, "disagree": 0}, "on_each_pair's_order": {"agree": 3, "disagree": 0}, "mean_difference": 0.107, "mean_absolute_difference_as_percent_of_the_mean_size": 9.1, "mean_absolute_difference_in_changes_between_members_as_percent_of_their_mean_size": 14.9}}}, {"quantity": "activation energy of that mover's dilute flux in the easiest direction less the perfect crystal's, in eV (with the segregation energy counted)", "methods_and_checks": ["r²SCAN forms and saddles in the DFT code, from a learned potential's search, with the other methods as single points on those structures, scaled to their own lattices. They're at 0 K, with one defect in a small periodic cell. Each migration barrier counts from the lowest state in its own cell, so a boundary that binds the mover can have a higher one than the crystal and still carry more. A migration barrier leaves out the cost of forming the defect. Antisites weren't sought beside a guest, while one of the host's own defects stands for any small group that was found with that atom less or more. Too few measurements could be compared to pass or fail our migration barriers in conducting compounds. The mean error of r²SCAN was 1.56 eV for 3 loosely measured activation energies of guests in films of TiN (205% of their size, with all of ours too high). Such measurements disagree widely, and a film may have open gaps between its grains. The perfect crystal's energy, from which a segregation energy counts, is corrected to a cell of 432 sites, by r²SCAN's change there, in every method. "], "members": [{"member": "Σ3 (112)[1-10] symmetric tilt boundary", "note": "For Mn in place of Rh, with one Rh vacancy, at the boundary: in this narrow cell it can travel through its periodic image, by a closed row of displaced atoms or by leaving a part of itself behind, which is no lone defect's route. Such forms, and the hops whose proposed paths do so, were set aside. For Mn in place of Rh, with one Rh vacancy, at the boundary: its route along [1-10] passes a form with an atom on another element's site, and such routes weren't sought systematically.", "r²SCAN": -1.14, "PBEsol": -0.3, "RPBE": -0.54}, {"member": "Σ5 (310)[001] symmetric tilt boundary", "r²SCAN": -2.95, "PBEsol": -1.95, "RPBE": -2.11}, {"member": "Σ3 (111)[1-10] symmetric tilt boundary", "note": "For Mn in place of Rh, with one Rh vacancy, at the boundary: its route along [1-10] passes a form with an atom on another element's site, and such routes weren't sought systematically.", "r²SCAN": -2.38, "PBEsol": -1.42, "RPBE": -1.59}], "agreement": {"margin": 0.05, "PBEsol against r²SCAN": {"on_each_member's_sign": {"agree": 3, "disagree": 0}, "on_each_pair's_order": {"agree": 3, "disagree": 0}, "mean_difference": 0.933, "mean_absolute_difference_as_percent_of_the_mean_size": 43.3, "mean_absolute_difference_in_changes_between_members_as_percent_of_their_mean_size": 8.8}, "RPBE against r²SCAN": {"on_each_member's_sign": {"agree": 3, "disagree": 0}, "on_each_pair's_order": {"agree": 3, "disagree": 0}, "mean_difference": 0.743, "mean_absolute_difference_as_percent_of_the_mean_size": 34.5, "mean_absolute_difference_in_changes_between_members_as_percent_of_their_mean_size": 13.3}}}]}